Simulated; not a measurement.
{"property": "wetting of a surface by a metal: the energies of its first pseudomorphic layers", "metal": "Ru", "substrate": "bare MgO(100)", "series": ["Whole layers on bare MgO(100), by the metal", "Whole layers of Ru, by the substrate"], "slab": "The slab was cut from the bulk crystal, with 3 planes, of which the lowest is held. Its back is bare and relaxed. Its cell has 6 atoms.", "method": "Plane-wave PAW DFT, with a dipole correction, a 16×16 k-mesh shifted off Γ and 0.15 eV of Gaussian smearing, from which the energies are extrapolated to none. r²SCAN+rVV10 (cutoff 570 eV) chose the structures. PBEsol (510 eV) and rev-vdW-DF2 (510 eV) relaxed those again wherever they give a value, with no wider search. All are on r²SCAN+rVV10's lattice. In the DFT code each final energy had a search for lower electronic states with collinear spins, which doesn't try every magnetic order. There is no spin–orbit, zero-point or thermal term, and no vibrations were calculated. The free atom is in each method's lowest state, which needn't be the real atom's.", "search": "Each layer has one atom in the face's smallest cell. It was relaxed from several symmetric places on each of the lowest stacks so far. Each method then relaxed the best again from a shifted start with no symmetry, while the other places may be saddles. The face's smallest cell allows nothing with a longer period, such as a slightly denser or looser layer, a dislocation, a ripple, or an alloy or antiferromagnetic order within a layer, any of which could lie lower. The clean face is unreconstructed too, which favours wetting where the real one reconstructs.", "definitions": "A layer's energy is the best stack's with it less the best without it, for each atom, over the unstrained bulk metal. If the first is negative, a whole layer is lower than large islands on this bare surface, so the metal wets it in equilibrium. If it's positive, this pseudomorphic layer alone doesn't wet.", "known_errors": "This method missed our own mark against measurements. In r²SCAN+rVV10 the first layer's sign gave the observed growth in 29 of 35 pairs, and wrongly said 'wets' in 1 and 'does not wet' in 5, while guessing that metals alone are wetted gets 29. Most of the latter misses are cobalt's. Real growth needn't be in equilibrium, and no nitride or carbide was among those pairs. On twelve of their own faces, metals' layers, which should be zero, were within 0.04 eV of it (about 1% of their cohesive energies). The smallest cell can hold a layer that isn't stable. ", "doubts": ["Some of these results are doubtful; see the notes after them."], "layers'_energies_over_the_bulk_metal_eV": {"layer 1": {"r²SCAN+rVV10": 3.12, "PBEsol": 3.49, "rev-vdW-DF2": 3.31}, "layer 2": {"r²SCAN+rVV10": -0.38, "PBEsol": -0.64, "rev-vdW-DF2": -0.59}, "layer 3": {"r²SCAN+rVV10": 0.81, "PBEsol": 0.89, "rev-vdW-DF2": 0.85}}, "agreement_on_the_sign": {"layer 1": "all 3 methods agree", "layer 2": "all 3 methods agree", "layer 3": "all 3 methods agree"}, "first_layer's_change_of_the_surface_energy_J_per_m2": {"r²SCAN+rVV10": 5.68, "PBEsol": 6.36, "rev-vdW-DF2": 6.02}, "first_layer's_binding_against_free_atoms_eV": {"r²SCAN+rVV10": 3.55, "PBEsol": 4.28, "rev-vdW-DF2": 3.85}, "free_atom's_unpaired_electrons": {"r²SCAN+rVV10": 4.0, "PBEsol": 4.0, "rev-vdW-DF2": 4.0}, "bulk_metal_cohesive_energy_eV": {"r²SCAN+rVV10": 6.67, "PBEsol": 7.77, "rev-vdW-DF2": 7.16}, "in_r²SCAN+rVV10": {"surface_cell_ang": [[2.966, 0.0], [0.0, 2.966]], "bulk_metal": "hcp, with a = 2.697 Å and c = 4.253 Å", "principal_strains_of_the_layers_percent": {"against bcc (100) at the same volume per atom": [-0.9, -0.9]}, "clean_slab": {"highest_filled_and_lowest_empty_level_on_the_mesh_from_the_vacuum_eV": [-5.48, -1.31]}, "with 1 layer": {"neighbours_beneath_from_the_first_layer_up": ["1 O at 2.31 Å, and straight above O at a depth of 2.31 Å"], "top_layer's_other_places_over_this_one_eV": {"2 Mg at 2.92 Å and 2 O at 2.92 Å": 0.49, "1 Mg at 3.45 Å and 4 O at 4.02 Å, and straight above Mg at a depth of 3.45 Å": 0.77}, "bader_charges_from_the_first_layer_up_e": [-0.1], "Hirshfeld_moments_from_the_first_layer_up_muB": [2.58], "top_layer's_d_band_centre_within_-10_to_8_eV_of_the_Fermi_level_eV": -0.89, "work_function_eV": 4.89, "atoms_ang": ["O 0.000 0.000 2.000", "Mg 1.483 1.483 2.040", "Mg 0.000 0.000 4.113", "O 1.483 1.483 4.130", "Mg 1.483 1.483 6.264", "O 0.000 0.000 6.198", "Ru 0.000 0.000 8.509"]}, "with 2 layers": {"neighbours_beneath_from_the_first_layer_up": ["1 O at 2.22 Å, and straight above O at a depth of 2.22 Å", "4 Ru at 2.52 Å, and straight above Mg at a depth of 3.54 Å"], "bader_charges_from_the_first_layer_up_e": [-0.14, 0.02], "Hirshfeld_moments_from_the_first_layer_up_muB": [0.27, 1.12], "top_layer's_d_band_centre_within_-10_to_8_eV_of_the_Fermi_level_eV": -1.57, "work_function_eV": 4.7, "atoms_ang": ["O 0.000 0.000 2.000", "Mg 1.483 1.483 2.040", "Mg 0.000 0.000 4.110", "O 1.483 1.483 4.129", "Mg 1.483 1.483 6.271", "O 0.000 0.000 6.187", "Ru 0.000 0.000 8.411", "Ru 1.483 1.483 9.806"]}, "with 3 layers": {"neighbours_beneath_from_the_first_layer_up": ["1 O at 2.15 Å, and straight above O at a depth of 2.15 Å", "4 Ru at 2.61 Å, and straight above Mg at a depth of 3.59 Å", "4 Ru at 2.57 Å, and straight above Ru at a depth of 3.04 Å"], "bader_charges_from_the_first_layer_up_e": [-0.19, 0.1, -0.05], "Hirshfeld_moments_from_the_first_layer_up_muB": [0.0, 0.82, 1.27], "top_layer's_d_band_centre_within_-10_to_8_eV_of_the_Fermi_level_eV": -1.24, "work_function_eV": 4.44, "atoms_ang": ["O 0.000 0.000 2.000", "Mg 1.483 1.483 2.040", "Mg 0.000 0.000 4.109", "O 1.483 1.483 4.130", "Mg 1.483 1.483 6.280", "O 0.000 0.000 6.178", "Ru 0.000 0.000 8.326", "Ru 1.483 1.483 9.873", "Ru 2.966 2.966 11.363"]}}, "notes_on_the_results": {"doubts": ["With the stack of 1, a layer moved from r²SCAN+rVV10's structure by 0.3 Å in PBEsol, so that energy is of another structure, which also affects any that is counted from it."]}, "run_times": ["r²SCAN+rVV10 relaxation of a clean slab (6 atoms): 30 s on 16 vCPUs (AMD EPYC).", "r²SCAN+rVV10 relaxation of whole layers, with the search for lower states, in the DFT code, 11 runs (7 to 9 atoms): 69 to 268 s each on 8 vCPUs (AMD EPYC).", "r²SCAN+rVV10 relaxation of whole layers from a shifted start, with no symmetry, in the DFT code, 7 runs (7 to 9 atoms): 51 to 168 s each on 8 vCPUs (AMD EPYC).", "PBEsol relaxation of a clean slab (6 atoms): 5 s on 16 vCPUs (AMD EPYC).", "PBEsol relaxation of whole layers, with the search for lower states, in the DFT code, 3 runs (7 to 9 atoms): 32 to 40 s each on 8 vCPUs (AMD EPYC).", "PBEsol relaxation of whole layers from a shifted start, with no symmetry, in the DFT code, 3 runs (7 to 9 atoms): 55 to 63 s each on 8 vCPUs (AMD EPYC, Intel Xeon).", "rev-vdW-DF2 relaxation of a clean slab (6 atoms): 7 s on 16 vCPUs (AMD EPYC).", "rev-vdW-DF2 relaxation of whole layers, with the search for lower states, in the DFT code, 3 runs (7 to 9 atoms): 38 to 50 s each on 8 vCPUs (AMD EPYC).", "rev-vdW-DF2 relaxation of whole layers from a shifted start, with no symmetry, in the DFT code, 3 runs (7 to 9 atoms): 38 to 46 s each on 8 vCPUs (AMD EPYC).", "r²SCAN+rVV10 single point of a clean slab, with the search for lower states, in the DFT code (6 atoms): 23 s on 16 vCPUs (AMD EPYC).", "r²SCAN+rVV10 states of a free atom in the DFT code (1 atoms): 60 s on 8 vCPUs (AMD EPYC).", "r²SCAN+rVV10 relaxation of a bulk metal in the DFT code (2 atoms): 21 s on 8 vCPUs (AMD EPYC).", "PBEsol single point of a clean slab, with the search for lower states, in the DFT code (6 atoms): 16 s on 16 vCPUs (AMD EPYC).", "PBEsol states of a free atom in the DFT code (1 atoms): 14 s on 8 vCPUs (AMD EPYC).", "PBEsol relaxation of a bulk metal in the DFT code (2 atoms): 10 s on 8 vCPUs (AMD EPYC).", "rev-vdW-DF2 single point of a clean slab, with the search for lower states, in the DFT code (6 atoms): 17 s on 16 vCPUs (AMD EPYC).", "rev-vdW-DF2 states of a free atom in the DFT code (1 atoms): 30 s on 8 vCPUs (AMD EPYC).", "rev-vdW-DF2 relaxation of a bulk metal in the DFT code (2 atoms): 11 s on 8 vCPUs (AMD EPYC)."]}